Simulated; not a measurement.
{"series": "Thermal ALD on δ-Ni₂Si(100) from Ni(tmeda)Cl2", "what_changes": "the co-reactant", "about": "These values are gathered from the members' own records, and the series may have further members that aren't given here. A pair of members is compared in the methods that have both. The methods disagree on it if two put it in opposite orders, each by more than any stated margin, and it's otherwise too close to tell if one is within that margin. Signs are counted likewise. A percentage is null where the mean size is within the margin. Agreement between methods doesn't show that they're right.", "quantities": [{"quantity": "the lowest temperature at which the film grows, limited or not, in K", "methods_and_checks": ["Our own mean-field simulations of thermal ALD on one face of the film, every 25 °C from 50 to 650 °C, with rate constants from plane-wave DFT: rev-vdW-DF2's structures and vibrations, and each functional's single points. Doses are 10 Pa of the precursor for 2 s and 100 Pa of each co-reactant for 10 s. optB88-vdW is close kin to rev-vdW-DF2, and RPBE has no dispersion, which can give a molecule a false barrier to landing. The model has only the film's own surface and buries free carbon only where a quantity says so, so it can miss the decomposition that ends a real window. It assumes that by-products never return, so that an uphill cycle can run, that a dose of Si or B limits itself, and that just one layer of a compound film can react in a cycle, and mixes freely. It also assumes that H and a co-reactant's own species don't crowd the precursor's, though in DFT's layers they do. Many windows rest on that, so a note gives rev-vdW-DF2's value with shared crowding where it differs. Each cycle has its own list of steps, whose choice can change a carbon-bearing precursor's growth hundreds of times, and decide whether there is any. A full layer can jam, since a step's products need their whole size in it, which can give a false lack of growth. Growth counts as the film's where it's near its composition, the precursor doesn't go on depositing with its residues, and no one foreign solid stays favoured, with over one atom a nm² of its foreign elements on the face, through all the doses (in unlimited growth, the precursor's) of the last cycle, or of most of the last ones where they swing. One usually is after some dose, so a real film may be impure. Growth doesn't count as self-limited where a longer dose of the precursor, or of a co-reactant with Al or Zn, was found to raise the deposit steeply, to several layers. All four functionals put every checked deposition from a halide, a carbonyl or RuO4 too far uphill, by about half of its enthalpy's mean size, so a lack of growth, or etching, may be false even where they agree. This model missed our pass mark against published processes (70% of each outcome right, and temperatures within 50 K, better than guessing their median and 75% in order). So did an earlier version, whose cases guided its changes. It ran at its own doses, on flat faces, and is fitted to no case, but wasn't built blind to any. Growth counted, self-limited or not, at any temperature that the paper tried, unless one foreign solid stayed favoured. The figures are rev-vdW-DF2's. Its new cases are too few for a pass. Of 6 processes that grew the metal, it grew it in 3, but all of those are just old cases with one more dose. In 6 that grew an oxide or a nitride, it grew no metal, but nothing else either. For 7 precursors, its temperatures of decomposition were a mean 219 K from the published ones (42% of the absolute temperature; +162 K with its sign), or 120 K (23%; +40 K) if their carbon can become graphite, against 85 K for guessing their median. Many of the published ones are only upper bounds, and one is disputed. On the old cases, which are no test of the changes, it grew the metal in 19 of the 24 that did (RPBE in 4, and rev-vdW-DF2 in 2 if every adsorbate crowds every other), and wrongly in 3 of the 11 that didn't. It was off by 78 K (16%; +58 K) in 18 lowest reported temperatures of growth, against 47 K for guessing, and by 267 K (50%; +255 K) in 8 of decomposition, or 126 K (24%; +37 K) with graphite, against 86 K. Temperatures outside 50 to 650 °C count as those ends, and without graphite 9 of the 15 precursors didn't decompose below 650 °C. Most of the processes that grew the metal burn the ligands of Ru, Rh or Ir, and none confirms the model's growth from a chloride, or of a silicide or an aluminide. The model also missed our pass mark on published processes for Co, Cu, Ni, Pt, W and four nitrides, with no silicide or aluminide among them. They were listed beforehand, but the model was then changed after runs on closely related cycles, and a few weren't calculated. In rev-vdW-DF2 it grew the metal in 13 of 15 that did (7 if every adsorbate crowds every other, and 4 in RPBE), though two of those were only a Cu precursor's own decomposition. The count stayed at 13 until more of nitrogen's steps were added, which made it 14, but that came after these results had been seen, so the gain is no test. It grew the metal in just 2 of 12 more that had been set aside as poorer tests. It grew a conducting nitride in 2 of 10 that did, and only from 450 °C. Of 28 that gave an oxide, another nitride or nothing, it wrongly grew the conductor in 11 (4 with that crowding), and nothing in 14. With O₂ or O₃ as the only co-reactant, all 12 processes of Co, Cu, Ni and W really gave oxides, but it gave the metal in 7. It was off by a mean 122 K (23% of the absolute temperature; +89 K with its sign) in 11 lowest reported temperatures of growth, most of all on the nitrides, against 79 K for guessing their median. In 11 temperatures of decomposition, many only bounds and none on Cu or Ni, it was off by 264 K (51%; +264 K), or 135 K (26%; +84 K) with graphite, against 66 K. Those figures count as 650 °C the 2 that didn't grow below that, and the 7 that didn't decompose (1 with graphite)."], "members": [{"member": "Si2Cl6 and then H2", "note": "None up to 923 K in RPBE. With shared crowding, none. Any metal from the precursor by itself grows at this compound face's rates, though it would soon cover the face, so such growth may be false. The precursor's carbon has no sink in the model's main runs, so any that stays shuts the face, and limits the growth by assumption. A lack of deposition by the precursor alone, or a window's upper end, is therefore no sign that it's stable. Only bare C atoms and chains become graphite, so any other fragments can jam the face, and delay that by over 100 K. That rate is an upper bound, and the pressure can be several powers of ten off, so any etching, onset or end of growth there is unsure. Each functional takes free Ni(tmeda)Cl2 at its own lowest spin, with 0 unpaired electrons in rev-vdW-DF2, but 2 in r²SCAN+rVV10 and 2 in RPBE. On the face they all began from rev-vdW-DF2's spin, so one that favours another may bind it too weakly, by up to several tenths of an eV. In rev-vdW-DF2 at 100 to 400 °C a dose converts or removes nearly all of the main solid in the one layer within reach, so with a deeper reach it might go on.", "rev-vdW-DF2": 348.0, "r²SCAN+rVV10": 348.0, "optB88-vdW": 398.0}, {"member": "Si2H6", "note": "None up to 923 K in rev-vdW-DF2, optB88-vdW and RPBE. Perhaps lower in r²SCAN+rVV10. Any metal from the precursor by itself grows at this compound face's rates, though it would soon cover the face, so such growth may be false. The precursor's carbon has no sink in the model's main runs, so any that stays shuts the face, and limits the growth by assumption. A lack of deposition by the precursor alone, or a window's upper end, is therefore no sign that it's stable. Only bare C atoms and chains become graphite, so any other fragments can jam the face, and delay that by over 100 K. That rate is an upper bound, and the pressure can be several powers of ten off, so any etching, onset or end of growth there is unsure. Each functional takes free Ni(tmeda)Cl2 at its own lowest spin, with 0 unpaired electrons in rev-vdW-DF2, but 2 in r²SCAN+rVV10 and 2 in RPBE. On the face they all began from rev-vdW-DF2's spin, so one that favours another may bind it too weakly, by up to several tenths of an eV. In rev-vdW-DF2 at 50 to 400 °C a dose converts or removes nearly all of the main solid in the one layer within reach, so with a deeper reach it might go on. Near or below the simulated amounts of Si*, DFT's layers rebuild the face or react, so their saturation is unsure, and a real face may go on reacting.", "r²SCAN+rVV10": 323.0}, {"member": "Si3H8", "note": "None up to 923 K in rev-vdW-DF2, r²SCAN+rVV10, optB88-vdW and RPBE. Any metal from the precursor by itself grows at this compound face's rates, though it would soon cover the face, so such growth may be false. The precursor's carbon has no sink in the model's main runs, so any that stays shuts the face, and limits the growth by assumption. A lack of deposition by the precursor alone, or a window's upper end, is therefore no sign that it's stable. Only bare C atoms and chains become graphite, so any other fragments can jam the face, and delay that by over 100 K. That rate is an upper bound, and the pressure can be several powers of ten off, so any etching, onset or end of growth there is unsure. Each functional takes free Ni(tmeda)Cl2 at its own lowest spin, with 0 unpaired electrons in rev-vdW-DF2, but 2 in r²SCAN+rVV10 and 2 in RPBE. On the face they all began from rev-vdW-DF2's spin, so one that favours another may bind it too weakly, by up to several tenths of an eV. At 50 °C in r²SCAN+rVV10 the cycles don't settle, but swing, and their mean is given. Such swings need the model's uniform layer, and may not be real. In rev-vdW-DF2 at 50 to 400 °C a dose converts or removes nearly all of the main solid in the one layer within reach, so with a deeper reach it might go on. Near or below the simulated amounts of Si*, DFT's layers rebuild the face or react, so their saturation is unsure, and a real face may go on reacting."}, {"member": "SiCl4 and then H2", "note": "With shared crowding, none. The model keeps such atoms on top, for another dose to remove, so a real film may be less pure, or that solid. Any metal from the precursor by itself grows at this compound face's rates, though it would soon cover the face, so such growth may be false. The precursor's carbon has no sink in the model's main runs, so any that stays shuts the face, and limits the growth by assumption. A lack of deposition by the precursor alone, or a window's upper end, is therefore no sign that it's stable. Only bare C atoms and chains become graphite, so any other fragments can jam the face, and delay that by over 100 K. That rate is an upper bound, and the pressure can be several powers of ten off, so any etching, onset or end of growth there is unsure. Each functional takes free Ni(tmeda)Cl2 at its own lowest spin, with 0 unpaired electrons in rev-vdW-DF2, but 2 in r²SCAN+rVV10 and 2 in RPBE. On the face they all began from rev-vdW-DF2's spin, so one that favours another may bind it too weakly, by up to several tenths of an eV. It counts as the film because the whole deposit is within 9 at.% of its composition.", "rev-vdW-DF2": 348.0, "r²SCAN+rVV10": 348.0, "optB88-vdW": 398.0, "RPBE": 823.0}, {"member": "SiH2Cl2", "note": "None up to 923 K in rev-vdW-DF2, r²SCAN+rVV10, optB88-vdW and RPBE. With shared crowding, 348 K. Any metal from the precursor by itself grows at this compound face's rates, though it would soon cover the face, so such growth may be false. The precursor's carbon has no sink in the model's main runs, so any that stays shuts the face, and limits the growth by assumption. A lack of deposition by the precursor alone, or a window's upper end, is therefore no sign that it's stable. Only bare C atoms and chains become graphite, so any other fragments can jam the face, and delay that by over 100 K. That rate is an upper bound, and the pressure can be several powers of ten off, so any etching, onset or end of growth there is unsure. Each functional takes free Ni(tmeda)Cl2 at its own lowest spin, with 0 unpaired electrons in rev-vdW-DF2, but 2 in r²SCAN+rVV10 and 2 in RPBE. On the face they all began from rev-vdW-DF2's spin, so one that favours another may bind it too weakly, by up to several tenths of an eV. In rev-vdW-DF2 at 50 to 400 °C a dose converts or removes nearly all of the main solid in the one layer within reach, so with a deeper reach it might go on. Near or below the simulated amounts of Cl* and Si*, DFT's layers rebuild the face or react, so their saturation is unsure, and a real face may go on reacting."}, {"member": "SiH2I2", "note": "None up to 923 K in rev-vdW-DF2, r²SCAN+rVV10, optB88-vdW and RPBE. Any metal from the precursor by itself grows at this compound face's rates, though it would soon cover the face, so such growth may be false. The precursor's carbon has no sink in the model's main runs, so any that stays shuts the face, and limits the growth by assumption. A lack of deposition by the precursor alone, or a window's upper end, is therefore no sign that it's stable. Only bare C atoms and chains become graphite, so any other fragments can jam the face, and delay that by over 100 K. That rate is an upper bound, and the pressure can be several powers of ten off, so any etching, onset or end of growth there is unsure. Each functional takes free Ni(tmeda)Cl2 at its own lowest spin, with 0 unpaired electrons in rev-vdW-DF2, but 2 in r²SCAN+rVV10 and 2 in RPBE. On the face they all began from rev-vdW-DF2's spin, so one that favours another may bind it too weakly, by up to several tenths of an eV. At 50 °C in r²SCAN+rVV10 the cycles don't settle, but swing, and their mean is given. Such swings need the model's uniform layer, and may not be real. In rev-vdW-DF2 at 50 to 400 °C a dose converts or removes nearly all of the main solid in the one layer within reach, so with a deeper reach it might go on. Near or below the simulated amounts of Si*, DFT's layers rebuild the face or react, so their saturation is unsure, and a real face may go on reacting."}, {"member": "SiH3CH3", "note": "None up to 923 K in rev-vdW-DF2, r²SCAN+rVV10, optB88-vdW and RPBE. The cycles already deposit from 323 K in r²SCAN+rVV10 (solid C) and 323 K in RPBE (solid C), and only the favouring of that solid keeps this from counting. How much of it would form wasn't calculated. Any metal from the precursor by itself grows at this compound face's rates, though it would soon cover the face, so such growth may be false. The precursor's carbon has no sink in the model's main runs, so any that stays shuts the face, and limits the growth by assumption. A lack of deposition by the precursor alone, or a window's upper end, is therefore no sign that it's stable. Only bare C atoms and chains become graphite, so any other fragments can jam the face, and delay that by over 100 K. That rate is an upper bound, and the pressure can be several powers of ten off, so any etching, onset or end of growth there is unsure. Each functional takes free Ni(tmeda)Cl2 at its own lowest spin, with 0 unpaired electrons in rev-vdW-DF2, but 2 in r²SCAN+rVV10 and 2 in RPBE. On the face they all began from rev-vdW-DF2's spin, so one that favours another may bind it too weakly, by up to several tenths of an eV. In rev-vdW-DF2 at 50 to 400 °C a dose converts or removes nearly all of the main solid in the one layer within reach, so with a deeper reach it might go on. Near or below the simulated amounts of Si*, DFT's layers rebuild the face or react, so their saturation is unsure, and a real face may go on reacting."}, {"member": "SiH3Cl", "note": "None up to 923 K in rev-vdW-DF2, r²SCAN+rVV10, optB88-vdW and RPBE. With shared crowding, 348 K. Any metal from the precursor by itself grows at this compound face's rates, though it would soon cover the face, so such growth may be false. The precursor's carbon has no sink in the model's main runs, so any that stays shuts the face, and limits the growth by assumption. A lack of deposition by the precursor alone, or a window's upper end, is therefore no sign that it's stable. Only bare C atoms and chains become graphite, so any other fragments can jam the face, and delay that by over 100 K. That rate is an upper bound, and the pressure can be several powers of ten off, so any etching, onset or end of growth there is unsure. Each functional takes free Ni(tmeda)Cl2 at its own lowest spin, with 0 unpaired electrons in rev-vdW-DF2, but 2 in r²SCAN+rVV10 and 2 in RPBE. On the face they all began from rev-vdW-DF2's spin, so one that favours another may bind it too weakly, by up to several tenths of an eV. In rev-vdW-DF2 at 50 to 400 °C a dose converts or removes nearly all of the main solid in the one layer within reach, so with a deeper reach it might go on. Near or below the simulated amounts of Si*, DFT's layers rebuild the face or react, so their saturation is unsure, and a real face may go on reacting."}, {"member": "SiH3N(CH3)2", "note": "None up to 923 K in rev-vdW-DF2, r²SCAN+rVV10, optB88-vdW and RPBE. With shared crowding, 323 K. The cycles already deposit from 323 K in RPBE (solid C), and only the favouring of that solid keeps this from counting. How much of it would form wasn't calculated. Any metal from the precursor by itself grows at this compound face's rates, though it would soon cover the face, so such growth may be false. The precursor's carbon has no sink in the model's main runs, so any that stays shuts the face, and limits the growth by assumption. A lack of deposition by the precursor alone, or a window's upper end, is therefore no sign that it's stable. Only bare C atoms and chains become graphite, so any other fragments can jam the face, and delay that by over 100 K. That rate is an upper bound, and the pressure can be several powers of ten off, so any etching, onset or end of growth there is unsure. Each functional takes free Ni(tmeda)Cl2 at its own lowest spin, with 0 unpaired electrons in rev-vdW-DF2, but 2 in r²SCAN+rVV10 and 2 in RPBE. On the face they all began from rev-vdW-DF2's spin, so one that favours another may bind it too weakly, by up to several tenths of an eV. Near or below the simulated amounts of Si*, DFT's layers rebuild the face or react, so their saturation is unsure, and a real face may go on reacting."}, {"member": "SiH4", "note": "None up to 923 K in rev-vdW-DF2, r²SCAN+rVV10, optB88-vdW and RPBE. Any metal from the precursor by itself grows at this compound face's rates, though it would soon cover the face, so such growth may be false. The precursor's carbon has no sink in the model's main runs, so any that stays shuts the face, and limits the growth by assumption. A lack of deposition by the precursor alone, or a window's upper end, is therefore no sign that it's stable. Only bare C atoms and chains become graphite, so any other fragments can jam the face, and delay that by over 100 K. That rate is an upper bound, and the pressure can be several powers of ten off, so any etching, onset or end of growth there is unsure. Each functional takes free Ni(tmeda)Cl2 at its own lowest spin, with 0 unpaired electrons in rev-vdW-DF2, but 2 in r²SCAN+rVV10 and 2 in RPBE. On the face they all began from rev-vdW-DF2's spin, so one that favours another may bind it too weakly, by up to several tenths of an eV. At 50 °C in r²SCAN+rVV10 the cycles don't settle, but swing, and their mean is given. Such swings need the model's uniform layer, and may not be real. In rev-vdW-DF2 at 50 to 400 °C a dose converts or removes nearly all of the main solid in the one layer within reach, so with a deeper reach it might go on. Near or below the simulated amounts of Si*, DFT's layers rebuild the face or react, so their saturation is unsure, and a real face may go on reacting."}, {"member": "SiH4 and then H2", "note": "None up to 923 K in rev-vdW-DF2, r²SCAN+rVV10, optB88-vdW and RPBE. Any metal from the precursor by itself grows at this compound face's rates, though it would soon cover the face, so such growth may be false. The precursor's carbon has no sink in the model's main runs, so any that stays shuts the face, and limits the growth by assumption. A lack of deposition by the precursor alone, or a window's upper end, is therefore no sign that it's stable. Only bare C atoms and chains become graphite, so any other fragments can jam the face, and delay that by over 100 K. That rate is an upper bound, and the pressure can be several powers of ten off, so any etching, onset or end of growth there is unsure. Each functional takes free Ni(tmeda)Cl2 at its own lowest spin, with 0 unpaired electrons in rev-vdW-DF2, but 2 in r²SCAN+rVV10 and 2 in RPBE. On the face they all began from rev-vdW-DF2's spin, so one that favours another may bind it too weakly, by up to several tenths of an eV. In rev-vdW-DF2 at 50 to 400 °C a dose converts or removes nearly all of the main solid in the one layer within reach, so with a deeper reach it might go on. Near or below the simulated amounts of Si*, DFT's layers rebuild the face or react, so their saturation is unsure, and a real face may go on reacting."}, {"member": "SiHCl3 and then H2", "note": "With shared crowding, 498 K. Any metal from the precursor by itself grows at this compound face's rates, though it would soon cover the face, so such growth may be false. The precursor's carbon has no sink in the model's main runs, so any that stays shuts the face, and limits the growth by assumption. A lack of deposition by the precursor alone, or a window's upper end, is therefore no sign that it's stable. Only bare C atoms and chains become graphite, so any other fragments can jam the face, and delay that by over 100 K. That rate is an upper bound, and the pressure can be several powers of ten off, so any etching, onset or end of growth there is unsure. Each functional takes free Ni(tmeda)Cl2 at its own lowest spin, with 0 unpaired electrons in rev-vdW-DF2, but 2 in r²SCAN+rVV10 and 2 in RPBE. On the face they all began from rev-vdW-DF2's spin, so one that favours another may bind it too weakly, by up to several tenths of an eV. Up to 400 °C the film is etched as NiCl2 in only some functionals (400 °C in RPBE), so that may be their error. At 400 °C that gas's vapour pressure is about 1e0 Pa in rev-vdW-DF2, 1e-4 Pa in r²SCAN+rVV10, 1e-1 Pa in optB88-vdW and 1e9 Pa in RPBE.", "rev-vdW-DF2": 348.0, "r²SCAN+rVV10": 348.0, "optB88-vdW": 373.0, "RPBE": 373.0}], "agreement": {"all methods but RPBE": {"on_each_member's_sign": {"agree": 3, "disagree": 0}, "on_each_pair's_order": {"agree": 0, "disagree": 0, "too_close_to_tell": 3}}, "all methods": {"on_each_member's_sign": {"agree": 3, "disagree": 0}, "on_each_pair's_order": {"agree": 0, "disagree": 0, "too_close_to_tell": 3}}, "rev-vdW-DF2 against r²SCAN+rVV10": {"on_each_member's_sign": {"agree": 3, "disagree": 0}, "on_each_pair's_order": {"agree": 0, "disagree": 0, "too_close_to_tell": 3}, "mean_difference": 0.0, "mean_absolute_difference_as_percent_of_the_mean_size": 0.0, "mean_absolute_difference_in_changes_between_members_as_percent_of_their_mean_size": null}, "optB88-vdW against r²SCAN+rVV10": {"on_each_member's_sign": {"agree": 3, "disagree": 0}, "on_each_pair's_order": {"agree": 0, "disagree": 0, "too_close_to_tell": 3}, "mean_difference": 41.7, "mean_absolute_difference_as_percent_of_the_mean_size": 12.0, "mean_absolute_difference_in_changes_between_members_as_percent_of_their_mean_size": null}, "RPBE against r²SCAN+rVV10": {"on_each_member's_sign": {"agree": 2, "disagree": 0}, "on_each_pair's_order": {"agree": 0, "disagree": 0, "too_close_to_tell": 1}, "mean_difference": 250.0, "mean_absolute_difference_as_percent_of_the_mean_size": 71.8, "mean_absolute_difference_in_changes_between_members_as_percent_of_their_mean_size": null}}}, {"quantity": "the width of the film's window of self-limited growth up to 400 °C, in K (25 for each temperature in it)", "methods_and_checks": ["Our own mean-field simulations of thermal ALD on one face of the film, every 25 °C from 50 to 650 °C, with rate constants from plane-wave DFT: rev-vdW-DF2's structures and vibrations, and each functional's single points. Doses are 10 Pa of the precursor for 2 s and 100 Pa of each co-reactant for 10 s. optB88-vdW is close kin to rev-vdW-DF2, and RPBE has no dispersion, which can give a molecule a false barrier to landing. The model has only the film's own surface and buries free carbon only where a quantity says so, so it can miss the decomposition that ends a real window. It assumes that by-products never return, so that an uphill cycle can run, that a dose of Si or B limits itself, and that just one layer of a compound film can react in a cycle, and mixes freely. It also assumes that H and a co-reactant's own species don't crowd the precursor's, though in DFT's layers they do. Many windows rest on that, so a note gives rev-vdW-DF2's value with shared crowding where it differs. Each cycle has its own list of steps, whose choice can change a carbon-bearing precursor's growth hundreds of times, and decide whether there is any. A full layer can jam, since a step's products need their whole size in it, which can give a false lack of growth. Growth counts as the film's where it's near its composition, the precursor doesn't go on depositing with its residues, and no one foreign solid stays favoured, with over one atom a nm² of its foreign elements on the face, through all the doses (in unlimited growth, the precursor's) of the last cycle, or of most of the last ones where they swing. One usually is after some dose, so a real film may be impure. Growth doesn't count as self-limited where a longer dose of the precursor, or of a co-reactant with Al or Zn, was found to raise the deposit steeply, to several layers. All four functionals put every checked deposition from a halide, a carbonyl or RuO4 too far uphill, by about half of its enthalpy's mean size, so a lack of growth, or etching, may be false even where they agree. This model missed our pass mark against published processes (70% of each outcome right, and temperatures within 50 K, better than guessing their median and 75% in order). So did an earlier version, whose cases guided its changes. It ran at its own doses, on flat faces, and is fitted to no case, but wasn't built blind to any. Growth counted, self-limited or not, at any temperature that the paper tried, unless one foreign solid stayed favoured. The figures are rev-vdW-DF2's. Its new cases are too few for a pass. Of 6 processes that grew the metal, it grew it in 3, but all of those are just old cases with one more dose. In 6 that grew an oxide or a nitride, it grew no metal, but nothing else either. For 7 precursors, its temperatures of decomposition were a mean 219 K from the published ones (42% of the absolute temperature; +162 K with its sign), or 120 K (23%; +40 K) if their carbon can become graphite, against 85 K for guessing their median. Many of the published ones are only upper bounds, and one is disputed. On the old cases, which are no test of the changes, it grew the metal in 19 of the 24 that did (RPBE in 4, and rev-vdW-DF2 in 2 if every adsorbate crowds every other), and wrongly in 3 of the 11 that didn't. It was off by 78 K (16%; +58 K) in 18 lowest reported temperatures of growth, against 47 K for guessing, and by 267 K (50%; +255 K) in 8 of decomposition, or 126 K (24%; +37 K) with graphite, against 86 K. Temperatures outside 50 to 650 °C count as those ends, and without graphite 9 of the 15 precursors didn't decompose below 650 °C. Most of the processes that grew the metal burn the ligands of Ru, Rh or Ir, and none confirms the model's growth from a chloride, or of a silicide or an aluminide. The model also missed our pass mark on published processes for Co, Cu, Ni, Pt, W and four nitrides, with no silicide or aluminide among them. They were listed beforehand, but the model was then changed after runs on closely related cycles, and a few weren't calculated. In rev-vdW-DF2 it grew the metal in 13 of 15 that did (7 if every adsorbate crowds every other, and 4 in RPBE), though two of those were only a Cu precursor's own decomposition. The count stayed at 13 until more of nitrogen's steps were added, which made it 14, but that came after these results had been seen, so the gain is no test. It grew the metal in just 2 of 12 more that had been set aside as poorer tests. It grew a conducting nitride in 2 of 10 that did, and only from 450 °C. Of 28 that gave an oxide, another nitride or nothing, it wrongly grew the conductor in 11 (4 with that crowding), and nothing in 14. With O₂ or O₃ as the only co-reactant, all 12 processes of Co, Cu, Ni and W really gave oxides, but it gave the metal in 7. It was off by a mean 122 K (23% of the absolute temperature; +89 K with its sign) in 11 lowest reported temperatures of growth, most of all on the nitrides, against 79 K for guessing their median. In 11 temperatures of decomposition, many only bounds and none on Cu or Ni, it was off by 264 K (51%; +264 K), or 135 K (26%; +84 K) with graphite, against 66 K. Those figures count as 650 °C the 2 that didn't grow below that, and the 7 that didn't decompose (1 with graphite)."], "members": [{"member": "Si2Cl6 and then H2", "note": "With shared crowding, 0 K. Any metal from the precursor by itself grows at this compound face's rates, though it would soon cover the face, so such growth may be false. The precursor's carbon has no sink in the model's main runs, so any that stays shuts the face, and limits the growth by assumption. A lack of deposition by the precursor alone, or a window's upper end, is therefore no sign that it's stable. Only bare C atoms and chains become graphite, so any other fragments can jam the face, and delay that by over 100 K. That rate is an upper bound, and the pressure can be several powers of ten off, so any etching, onset or end of growth there is unsure. Each functional takes free Ni(tmeda)Cl2 at its own lowest spin, with 0 unpaired electrons in rev-vdW-DF2, but 2 in r²SCAN+rVV10 and 2 in RPBE. On the face they all began from rev-vdW-DF2's spin, so one that favours another may bind it too weakly, by up to several tenths of an eV. In rev-vdW-DF2 at 100 to 400 °C a dose converts or removes nearly all of the main solid in the one layer within reach, so with a deeper reach it might go on.", "RPBE": 0.0}, {"member": "Si2H6", "note": "Any metal from the precursor by itself grows at this compound face's rates, though it would soon cover the face, so such growth may be false. The precursor's carbon has no sink in the model's main runs, so any that stays shuts the face, and limits the growth by assumption. A lack of deposition by the precursor alone, or a window's upper end, is therefore no sign that it's stable. Only bare C atoms and chains become graphite, so any other fragments can jam the face, and delay that by over 100 K. That rate is an upper bound, and the pressure can be several powers of ten off, so any etching, onset or end of growth there is unsure. Each functional takes free Ni(tmeda)Cl2 at its own lowest spin, with 0 unpaired electrons in rev-vdW-DF2, but 2 in r²SCAN+rVV10 and 2 in RPBE. On the face they all began from rev-vdW-DF2's spin, so one that favours another may bind it too weakly, by up to several tenths of an eV. In rev-vdW-DF2 at 50 to 400 °C a dose converts or removes nearly all of the main solid in the one layer within reach, so with a deeper reach it might go on. Near or below the simulated amounts of Si*, DFT's layers rebuild the face or react, so their saturation is unsure, and a real face may go on reacting.", "rev-vdW-DF2": 0.0, "optB88-vdW": 0.0, "RPBE": 0.0}, {"member": "Si3H8", "note": "Any metal from the precursor by itself grows at this compound face's rates, though it would soon cover the face, so such growth may be false. The precursor's carbon has no sink in the model's main runs, so any that stays shuts the face, and limits the growth by assumption. A lack of deposition by the precursor alone, or a window's upper end, is therefore no sign that it's stable. Only bare C atoms and chains become graphite, so any other fragments can jam the face, and delay that by over 100 K. That rate is an upper bound, and the pressure can be several powers of ten off, so any etching, onset or end of growth there is unsure. Each functional takes free Ni(tmeda)Cl2 at its own lowest spin, with 0 unpaired electrons in rev-vdW-DF2, but 2 in r²SCAN+rVV10 and 2 in RPBE. On the face they all began from rev-vdW-DF2's spin, so one that favours another may bind it too weakly, by up to several tenths of an eV. At 50 °C in r²SCAN+rVV10 the cycles don't settle, but swing, and their mean is given. Such swings need the model's uniform layer, and may not be real. In rev-vdW-DF2 at 50 to 400 °C a dose converts or removes nearly all of the main solid in the one layer within reach, so with a deeper reach it might go on. Near or below the simulated amounts of Si*, DFT's layers rebuild the face or react, so their saturation is unsure, and a real face may go on reacting.", "rev-vdW-DF2": 0.0, "r²SCAN+rVV10": 0.0, "optB88-vdW": 0.0, "RPBE": 0.0}, {"member": "SiCl4 and then H2", "note": "With shared crowding, 0 K. The model keeps such atoms on top, for another dose to remove, so a real film may be less pure, or that solid. Any metal from the precursor by itself grows at this compound face's rates, though it would soon cover the face, so such growth may be false. The precursor's carbon has no sink in the model's main runs, so any that stays shuts the face, and limits the growth by assumption. A lack of deposition by the precursor alone, or a window's upper end, is therefore no sign that it's stable. Only bare C atoms and chains become graphite, so any other fragments can jam the face, and delay that by over 100 K. That rate is an upper bound, and the pressure can be several powers of ten off, so any etching, onset or end of growth there is unsure. Each functional takes free Ni(tmeda)Cl2 at its own lowest spin, with 0 unpaired electrons in rev-vdW-DF2, but 2 in r²SCAN+rVV10 and 2 in RPBE. On the face they all began from rev-vdW-DF2's spin, so one that favours another may bind it too weakly, by up to several tenths of an eV. It counts as the film because the whole deposit is within 9 at.% of its composition.", "RPBE": 0.0}, {"member": "SiH2Cl2", "note": "With shared crowding, 25 K. Any metal from the precursor by itself grows at this compound face's rates, though it would soon cover the face, so such growth may be false. The precursor's carbon has no sink in the model's main runs, so any that stays shuts the face, and limits the growth by assumption. A lack of deposition by the precursor alone, or a window's upper end, is therefore no sign that it's stable. Only bare C atoms and chains become graphite, so any other fragments can jam the face, and delay that by over 100 K. That rate is an upper bound, and the pressure can be several powers of ten off, so any etching, onset or end of growth there is unsure. Each functional takes free Ni(tmeda)Cl2 at its own lowest spin, with 0 unpaired electrons in rev-vdW-DF2, but 2 in r²SCAN+rVV10 and 2 in RPBE. On the face they all began from rev-vdW-DF2's spin, so one that favours another may bind it too weakly, by up to several tenths of an eV. In rev-vdW-DF2 at 50 to 400 °C a dose converts or removes nearly all of the main solid in the one layer within reach, so with a deeper reach it might go on. Near or below the simulated amounts of Cl* and Si*, DFT's layers rebuild the face or react, so their saturation is unsure, and a real face may go on reacting.", "rev-vdW-DF2": 0.0, "r²SCAN+rVV10": 0.0, "optB88-vdW": 0.0, "RPBE": 0.0}, {"member": "SiH2I2", "note": "Any metal from the precursor by itself grows at this compound face's rates, though it would soon cover the face, so such growth may be false. The precursor's carbon has no sink in the model's main runs, so any that stays shuts the face, and limits the growth by assumption. A lack of deposition by the precursor alone, or a window's upper end, is therefore no sign that it's stable. Only bare C atoms and chains become graphite, so any other fragments can jam the face, and delay that by over 100 K. That rate is an upper bound, and the pressure can be several powers of ten off, so any etching, onset or end of growth there is unsure. Each functional takes free Ni(tmeda)Cl2 at its own lowest spin, with 0 unpaired electrons in rev-vdW-DF2, but 2 in r²SCAN+rVV10 and 2 in RPBE. On the face they all began from rev-vdW-DF2's spin, so one that favours another may bind it too weakly, by up to several tenths of an eV. At 50 °C in r²SCAN+rVV10 the cycles don't settle, but swing, and their mean is given. Such swings need the model's uniform layer, and may not be real. In rev-vdW-DF2 at 50 to 400 °C a dose converts or removes nearly all of the main solid in the one layer within reach, so with a deeper reach it might go on. Near or below the simulated amounts of Si*, DFT's layers rebuild the face or react, so their saturation is unsure, and a real face may go on reacting.", "rev-vdW-DF2": 0.0, "r²SCAN+rVV10": 0.0, "optB88-vdW": 0.0, "RPBE": 0.0}, {"member": "SiH3CH3", "note": "Any metal from the precursor by itself grows at this compound face's rates, though it would soon cover the face, so such growth may be false. The precursor's carbon has no sink in the model's main runs, so any that stays shuts the face, and limits the growth by assumption. A lack of deposition by the precursor alone, or a window's upper end, is therefore no sign that it's stable. Only bare C atoms and chains become graphite, so any other fragments can jam the face, and delay that by over 100 K. That rate is an upper bound, and the pressure can be several powers of ten off, so any etching, onset or end of growth there is unsure. Each functional takes free Ni(tmeda)Cl2 at its own lowest spin, with 0 unpaired electrons in rev-vdW-DF2, but 2 in r²SCAN+rVV10 and 2 in RPBE. On the face they all began from rev-vdW-DF2's spin, so one that favours another may bind it too weakly, by up to several tenths of an eV. In rev-vdW-DF2 at 50 to 400 °C a dose converts or removes nearly all of the main solid in the one layer within reach, so with a deeper reach it might go on. Near or below the simulated amounts of Si*, DFT's layers rebuild the face or react, so their saturation is unsure, and a real face may go on reacting.", "rev-vdW-DF2": 0.0, "r²SCAN+rVV10": 0.0, "optB88-vdW": 0.0, "RPBE": 0.0}, {"member": "SiH3Cl", "note": "With shared crowding, 100 K. Any metal from the precursor by itself grows at this compound face's rates, though it would soon cover the face, so such growth may be false. The precursor's carbon has no sink in the model's main runs, so any that stays shuts the face, and limits the growth by assumption. A lack of deposition by the precursor alone, or a window's upper end, is therefore no sign that it's stable. Only bare C atoms and chains become graphite, so any other fragments can jam the face, and delay that by over 100 K. That rate is an upper bound, and the pressure can be several powers of ten off, so any etching, onset or end of growth there is unsure. Each functional takes free Ni(tmeda)Cl2 at its own lowest spin, with 0 unpaired electrons in rev-vdW-DF2, but 2 in r²SCAN+rVV10 and 2 in RPBE. On the face they all began from rev-vdW-DF2's spin, so one that favours another may bind it too weakly, by up to several tenths of an eV. In rev-vdW-DF2 at 50 to 400 °C a dose converts or removes nearly all of the main solid in the one layer within reach, so with a deeper reach it might go on. Near or below the simulated amounts of Si*, DFT's layers rebuild the face or react, so their saturation is unsure, and a real face may go on reacting.", "rev-vdW-DF2": 0.0, "r²SCAN+rVV10": 0.0, "optB88-vdW": 0.0, "RPBE": 0.0}, {"member": "SiH3N(CH3)2", "note": "With shared crowding, 25 K. Any metal from the precursor by itself grows at this compound face's rates, though it would soon cover the face, so such growth may be false. The precursor's carbon has no sink in the model's main runs, so any that stays shuts the face, and limits the growth by assumption. A lack of deposition by the precursor alone, or a window's upper end, is therefore no sign that it's stable. Only bare C atoms and chains become graphite, so any other fragments can jam the face, and delay that by over 100 K. That rate is an upper bound, and the pressure can be several powers of ten off, so any etching, onset or end of growth there is unsure. Each functional takes free Ni(tmeda)Cl2 at its own lowest spin, with 0 unpaired electrons in rev-vdW-DF2, but 2 in r²SCAN+rVV10 and 2 in RPBE. On the face they all began from rev-vdW-DF2's spin, so one that favours another may bind it too weakly, by up to several tenths of an eV. Near or below the simulated amounts of Si*, DFT's layers rebuild the face or react, so their saturation is unsure, and a real face may go on reacting.", "rev-vdW-DF2": 0.0, "r²SCAN+rVV10": 0.0, "optB88-vdW": 0.0, "RPBE": 0.0}, {"member": "SiH4", "note": "Any metal from the precursor by itself grows at this compound face's rates, though it would soon cover the face, so such growth may be false. The precursor's carbon has no sink in the model's main runs, so any that stays shuts the face, and limits the growth by assumption. A lack of deposition by the precursor alone, or a window's upper end, is therefore no sign that it's stable. Only bare C atoms and chains become graphite, so any other fragments can jam the face, and delay that by over 100 K. That rate is an upper bound, and the pressure can be several powers of ten off, so any etching, onset or end of growth there is unsure. Each functional takes free Ni(tmeda)Cl2 at its own lowest spin, with 0 unpaired electrons in rev-vdW-DF2, but 2 in r²SCAN+rVV10 and 2 in RPBE. On the face they all began from rev-vdW-DF2's spin, so one that favours another may bind it too weakly, by up to several tenths of an eV. At 50 °C in r²SCAN+rVV10 the cycles don't settle, but swing, and their mean is given. Such swings need the model's uniform layer, and may not be real. In rev-vdW-DF2 at 50 to 400 °C a dose converts or removes nearly all of the main solid in the one layer within reach, so with a deeper reach it might go on. Near or below the simulated amounts of Si*, DFT's layers rebuild the face or react, so their saturation is unsure, and a real face may go on reacting.", "rev-vdW-DF2": 0.0, "r²SCAN+rVV10": 0.0, "optB88-vdW": 0.0, "RPBE": 0.0}, {"member": "SiH4 and then H2", "note": "Any metal from the precursor by itself grows at this compound face's rates, though it would soon cover the face, so such growth may be false. The precursor's carbon has no sink in the model's main runs, so any that stays shuts the face, and limits the growth by assumption. A lack of deposition by the precursor alone, or a window's upper end, is therefore no sign that it's stable. Only bare C atoms and chains become graphite, so any other fragments can jam the face, and delay that by over 100 K. That rate is an upper bound, and the pressure can be several powers of ten off, so any etching, onset or end of growth there is unsure. Each functional takes free Ni(tmeda)Cl2 at its own lowest spin, with 0 unpaired electrons in rev-vdW-DF2, but 2 in r²SCAN+rVV10 and 2 in RPBE. On the face they all began from rev-vdW-DF2's spin, so one that favours another may bind it too weakly, by up to several tenths of an eV. In rev-vdW-DF2 at 50 to 400 °C a dose converts or removes nearly all of the main solid in the one layer within reach, so with a deeper reach it might go on. Near or below the simulated amounts of Si*, DFT's layers rebuild the face or react, so their saturation is unsure, and a real face may go on reacting.", "rev-vdW-DF2": 0.0, "r²SCAN+rVV10": 0.0, "optB88-vdW": 0.0, "RPBE": 0.0}, {"member": "SiHCl3 and then H2", "note": "Any metal from the precursor by itself grows at this compound face's rates, though it would soon cover the face, so such growth may be false. The precursor's carbon has no sink in the model's main runs, so any that stays shuts the face, and limits the growth by assumption. A lack of deposition by the precursor alone, or a window's upper end, is therefore no sign that it's stable. Only bare C atoms and chains become graphite, so any other fragments can jam the face, and delay that by over 100 K. That rate is an upper bound, and the pressure can be several powers of ten off, so any etching, onset or end of growth there is unsure. Each functional takes free Ni(tmeda)Cl2 at its own lowest spin, with 0 unpaired electrons in rev-vdW-DF2, but 2 in r²SCAN+rVV10 and 2 in RPBE. On the face they all began from rev-vdW-DF2's spin, so one that favours another may bind it too weakly, by up to several tenths of an eV. Up to 400 °C the film is etched as NiCl2 in only some functionals (400 °C in RPBE), so that may be their error. At 400 °C that gas's vapour pressure is about 1e0 Pa in rev-vdW-DF2, 1e-4 Pa in r²SCAN+rVV10, 1e-1 Pa in optB88-vdW and 1e9 Pa in RPBE."}]}]}